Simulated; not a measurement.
{"interface": "coincidence interface of Rh(111) with bcc Ta(110)", "series": ["Clean interfaces of Rh(111) with liners and caps", "Clean interfaces of conductors with bcc Ta(110)"], "method": "Plane-wave PAW r²SCAN in our DFT code, at 0 K, with a smooth cutoff centred on 450 eV. The cell is a superlattice of 124 atoms and 75 Å², with no vacuum. The wire, Rh, has its own lattice, and its partner is strained to fit. The atoms and the period were relaxed with 3×3 k-points in the plane and 0.25 eV of Gaussian smearing. The works are from single points with 5×5 k-points and 0.2 eV, extrapolated to no smearing, each with a search for lower electronic states, magnetic ones included. The superlattice's k-points are staggered along z on purpose, for which our DFT code can warn of an asymmetric mesh. A parted cell has 13 Å of vacuum and a dipole correction, and was shaken and relaxed, with the atoms at the superlattice's second interface held. No reconstruction of a bare face was searched for. r²SCAN+rVV10, PBEsol and RPBE are single points on those structures, scaled to their own volumes of Rh.", "search": "The learned potentials PET-MAD-XS and PET-MAD proposed forms of a slab, in two independent searches. They made 74 relaxations and 96 short anneals, over translations of one crystal and over the number of Rh atoms at the interface. DFT's low forms then had 8 anneals of 20 ps on another learned potential. The orientation and the partner's termination were chosen, and not searched. The interface was kept sharp, so mixing and reaction weren't tried. r²SCAN relaxed 7 of the forms. The lowest (on the finer mesh, where several were close), or a more symmetric one within 0.03 eV of it, was closed into the superlattice, whose second interface is as cut. That was relaxed again when shaken, and with the potential's likeliest vacancies and extra Rh atoms. Nothing there was over 0.05 eV lower.", "known_errors": "On the same structures of nine interfaces with small repeats and no magnetic metal, two of them with compound wires, VASP's r²SCAN (with rVV10 for one), on other k-points, gave works of separation within 0.05 J/m², and within 1.4%, of our DFT code's. In 12 interfaces with elemental wires that were drawn at random, and in five on SiO2, further anneals of twice the length, from another seed, found no form over 0.05 eV lower. No conductor's thickness was tested. A real liner is often amorphous, off its formula, oxidised or mixed with the wire, and a small cell has no widely spaced misfit dislocations.", "lab_check": "This sort missed its lab check, of works of adhesion. Differences between pairs were off by 1.35 J/m², or 143% of their measured size. Ours was the weakest of the one to three interfaces that we calculated for a pair. Those are at 0 K, and their bare faces can be far more reactive than real ones, while most measurements were made hot.", "works": {"about": "The work of adhesion parts the two materials, and leaves a perfect face of Rh. It's also the work of separation. The last work parts the wire itself, and leaves its 12 nearest atoms in the cell on the partner, in the nearest minimum.", "work_of_adhesion_J_m2": {"r²SCAN": 5.4, "r²SCAN+rVV10": 6.09, "PBEsol": 5.51, "RPBE": 4.57}, "work_of_parting_within_the_wire_J_m2": {"r²SCAN": 3.47, "r²SCAN+rVV10": 4.25, "PBEsol": 3.85, "RPBE": 2.69}, "weaker_cut_by_the_works_of_separation_and_of_parting": {"within the wire": ["r²SCAN", "r²SCAN+rVV10", "PBEsol", "RPBE"]}}, "r²SCAN": {"surface_cells_of_wire_and_partner": [6, 5], "angle_between_their_shortest_lattice_vectors_deg": 19.5, "wire_strain_percent": 0, "partner_principal_strains_percent": [-0.4, -2.4], "wire_thickness_A": 15.5, "partner_thickness_A": 9.3, "wire_atoms_in_a_full_layer": 12, "wire_atoms_added_at_the_interface": 0, "wires_outer_layers": [{"atoms": 12, "spacing_from_the_partners_first_layer_A": 2.26}], "pairs_across_the_interface": {"Rh-Ta": {"shortest_A": 2.46, "within_3.74_A": {"pairs_per_nm2": 56.0, "mean_A": 2.99}}}, "layers": {"the wire's first layer": {"Rh": {"atoms": 12, "bader_charge_e": -0.36, "range_of_heights_A": 0.13}}, "the partner's first layer": {"Ta": {"atoms": 10, "bader_charge_e": 0.41, "range_of_heights_A": 0.04}}, "the wire's middle": {"Rh": {"atoms": 12, "bader_charge_e": 0.0}}, "the partner's middle": {"Ta": {"atoms": 20, "bader_charge_e": 0.03}}}, "work_functions_of_the_bare_faces_eV": {"wire": 5.13, "partner, as strained": 4.89}, "sum_of_the_sizes_of_the_atoms_moments_muB": {"joined": 0.0, "parted between the materials": 5.2, "parted within the wire": 5.3}, "with_more_or_fewer_of_the_wires_atoms": {"about": "These are on the relaxations' mesh, with atoms taken from or given to bulk Rh. The search's slabs have only about 8 Å of the wire, with a free face, and could slide and rebuild. The defects began in the wire's first two layers, and were relaxed with the period and the second interface held, so the two can differ.", "lowest_slab_found_by_atoms_added_eV": {"-2": 1.38, "-1": 0.34, "0": 0.0}}}, "structure": {"about": "The superlattice's repeat, relaxed in r²SCAN, in Å. The interface is at z = 12.43, with the wire below it, and x is the wire's [-101].", "cell": [[5.375, 0.0, 0.0], [1.344, 6.982, 0.0], [-1.686, 0.512, 24.852]], "atoms": ["Rh 1.018 3.290 0.266", "Rh 5.027 0.936 0.292", "Rh 3.715 3.264 0.293", "Rh 2.350 5.594 0.296", "Rh 5.006 5.627 0.309", "Rh 2.326 0.986 0.312", "Rh 5.038 2.507 2.478", "Rh 2.346 2.517 2.479", "Rh 0.997 4.833 2.482", "Rh 3.681 0.183 2.483", "Rh 0.996 0.177 2.483", "Rh 3.686 4.830 2.484", "Rh 1.001 1.734 4.669", "Rh 1.001 6.386 4.671", "Rh 3.690 1.734 4.671", "Rh 3.689 6.386 4.673", "Rh 5.030 4.057 4.674", "Rh 2.345 4.057 4.676", "Rh 5.035 0.961 6.861", "Rh 2.350 5.614 6.862", "Rh 5.039 5.608 6.862", "Rh 2.349 0.957 6.863", "Rh 1.000 3.274 6.865", "Rh 3.683 3.284 6.867", "Rh 1.020 4.805 9.033", "Rh 5.058 7.146 9.036", "Rh 0.995 0.196 9.048", "Rh 5.005 2.526 9.051", "Rh 3.693 4.855 9.052", "Rh 2.328 2.501 9.078", "Rh 1.042 6.318 11.222", "Rh 3.698 6.473 11.260", "Rh 3.642 1.689 11.309", "Rh 5.026 4.104 11.319", "Rh 2.421 4.031 11.323", "Rh 0.900 1.763 11.356", "Ta 4.276 2.817 13.544", "Ta 0.737 7.057 13.545", "Ta 1.257 4.230 13.545", "Ta 3.713 5.542 13.554", "Ta 1.907 1.377 13.580", "Ta 2.235 6.297 15.912", "Ta -0.184 4.892 15.918", "Ta 2.767 3.509 15.918", "Ta 3.330 0.710 15.926", "Ta 0.379 2.105 15.940", "Ta 1.284 4.198 18.257", "Ta 3.707 5.593 18.271", "Ta 4.271 2.794 18.278", "Ta 1.847 1.411 18.279", "Ta 0.772 6.987 18.285", "Ta -0.244 4.926 20.617", "Ta 3.326 0.761 20.642", "Ta 2.272 6.228 20.651", "Ta 2.763 3.486 20.652", "Ta 0.406 2.073 20.652", "Rh 0.759 4.539 22.842", "Rh -0.761 2.272 22.873", "Rh 2.009 2.199 22.877", "Rh 3.391 4.614 22.888", "Rh 4.679 6.811 22.936", "Rh 1.959 6.966 22.974"]}, "run_times": ["search for the interface's forms with the learned potentials PET-MAD-XS and PET-MAD, 2 runs (88 atoms): 619 to 660 s each on 16 vCPUs (AMD EPYC).", "r²SCAN relaxation of a bulk crystal, in our DFT code, 2 runs (2 to 4 atoms): 9 s each on 8 vCPUs (AMD EPYC).", "r²SCAN relaxation, in our DFT code, 7 runs (86 to 88 atoms): 157 to 521 s each on 16 vCPUs (AMD EPYC).", "anneals by molecular dynamics, and relaxations with a learned potential, and not DFT, 2 runs (87 to 88 atoms): 363 to 376 s each on one shared H100.", "r²SCAN single point, in our DFT code, 5 runs (88 to 124 atoms): 11 to 136 s each on one H200.", "search for the second interface's translation with the learned potential PET-MAD (124 atoms): 85 s on 8 vCPUs (AMD EPYC).", "r²SCAN relaxation, in our DFT code, 9 runs (123 to 125 atoms): 13 to 29 s each on one H200.", "search for vacancies and extra atoms with the learned potential PET-MAD (124 atoms): 159 s on 16 vCPUs (Intel Xeon).", "r²SCAN+rVV10 relaxation of a bulk crystal, in our DFT code (4 atoms): 10 s on 8 vCPUs (AMD EPYC).", "r²SCAN+rVV10 single point, in our DFT code, 3 runs (124 atoms): 52 to 129 s each on one H200.", "PBEsol relaxation of a bulk crystal, in our DFT code (4 atoms): 9 s on 8 vCPUs (AMD EPYC).", "PBEsol single point, in our DFT code, 3 runs (124 atoms): 30 to 38 s each on one H200.", "RPBE relaxation of a bulk crystal, in our DFT code (4 atoms): 9 s on 8 vCPUs (AMD EPYC).", "RPBE single point, in our DFT code, 3 runs (124 atoms): 36 to 44 s each on one H200."]}